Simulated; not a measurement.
{"formula": "BaV(BF4)F6", "space_group": "Pnma", "property": "orbital make-up of the electronic states", "method": {"name": "r²SCAN, with Löwdin's projections of the states", "program": "our DFT code", "known_error": "In our tests on 61 crystals, our DFT code and VASP agreed within 0.05 eV on a centre and 1 point on a share nine times in ten, but another choice of orbitals often changes a share by 10 to 60% of itself, and typically moves a centre by 0.1 eV, or by 0.3 for an early metal's d and 0.7 for a metal's p."}, "notes": ["Our DFT code projects the states on free atoms' orbitals, made orthogonal by Löwdin's method, and our own script averages over energy, so counts and shares are approximate.", "A shell's centre is the mean energy of the middle 80% of its filled states, over all its element's atoms, and its marks are the means around their 10% and 90% points. Its count includes its share of the bonds, so a formally empty shell has one too.", "What a shell has below the lowest energy that is counted, as in the 2s bands of N, O and F, is left out, so its count can be short.", "Energies are from the valence-band top, and states are counted down to −12 eV, or −17 for Ba 5p. A shell may have gaps between its marks, so its centre is a mean and needn't be a level. Weight in a distant band can pull a mark far out, and the centre too.", "The shares of the highest filled and the lowest empty state are means over any states that are degenerate with them. Those within 0.3 eV can differ, since a flatter band nearby can outweigh that state.", "The rest of the states lies in shells that aren't named, such as most elements' outer s, or in no orbital, as between the atoms. Most metals' empty p shells aren't projected on, so their neighbours' counts and shares take in part of that weight.", "The empty d shell of Ba is projected on for the shares, and not for the counts.", "The d shell of Ba is wide enough to take in part of the neighbours' states, so its weight in the filled states can be too high.", "These states are calculated without spin–orbit coupling, which would split Ba 5p.", "The remaining notes are on the crystal's structure and ground state.", "The gap of a halide in r²SCAN is typically 25 to 35% too narrow, by our tests."], "structure": {"cell": {"a": 10.5, "b": 6.451, "c": 11.909}, "sites": [["Ba", "4c", 0.2372, 0.25, 0.1057], ["V", "4c", 0.4848, 0.25, 0.7953], ["B", "4c", 0.3575, 0.25, 0.4266], ["F", "4c", 0.0839, 0.25, 0.822], ["F", "4c", 0.3241, 0.25, 0.3128], ["F", "4c", 0.3871, 0.25, 0.9193], ["F", "4c", 0.4903, 0.25, 0.4361], ["F", "8d", 0.0804, 0.0528, 0.6408], ["F", "8d", 0.1145, 0.5549, 0.2348], ["F", "8d", 0.1924, 0.5737, 0.9785]], "relaxed_in": "r²SCAN", "starting_structure": "a guess, made by putting other elements into another crystal's structure, and relaxing or resizing it with learned potentials"}, "values": {"filled_shells": {"Ba 5p": {"electrons_per_atom": 6.0, "centre_eV": -8.17, "lower_mark_eV": -8.4, "upper_mark_eV": -5.9}, "V 3d": {"electrons_per_atom": 2.6, "centre_eV": -3.44, "lower_mark_eV": -4.0, "upper_mark_eV": -3.1}, "B 2p": {"electrons_per_atom": 0.8, "centre_eV": -3.98, "lower_mark_eV": -4.2, "upper_mark_eV": -3.0}, "F 2p": {"electrons_per_atom": 5.5, "centre_eV": -1.74, "lower_mark_eV": -4.1, "upper_mark_eV": -0.3}}, "shares_within_0.3_eV_of_the_valence_band_top_percent": {"F 2p": 99}, "shares_within_0.3_eV_of_the_conduction_band_bottom_percent": {"V 3d": 72, "F 2p": 25, "Ba 5d": 1, "the rest": 2}, "shares_of_the_highest_filled_state_percent": {"F 2p": 100}, "shares_of_the_lowest_empty_state_percent": {"V 3d": 73, "F 2p": 23, "Ba 5d": 2, "the rest": 2}}, "ground_state": {"method": "r²SCAN", "program": "our DFT code", "energy_above_hull_meV_per_atom": 0, "magnetic_order": "none"}, "notes_on_the_results": {"notes": ["The highest energy at which Ba 5p holds most of the states is −8.13 eV, and the next band begins 2.35 eV above that."]}, "run_times": {"this_property": ["Our DFT code, r²SCAN single point with density of states, 2 runs (52 atoms, 36 k-points, 270-point k-mesh for the density of states): 2.0 min each on 16 vCPUs (AMD EPYC).", "Of these, the runs added for the analysis of the shells (methods run: r²SCAN) used 33 vCPU-minutes.", "Of these, the runs added for the analysis of the band edges (methods run: r²SCAN) used 31 vCPU-minutes.", "A calculation may also rest on runs that weren't added for it."]}}